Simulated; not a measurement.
{"title": "Ordered monolayers of R–OH (R = dodecyl) on bare tetragonal SrTiO₃(001), SrO-ended", "method": "Plane-wave PAW DFT in VASP 6.6.1, at 0 K with no vibrations. rev-vdW-DF2 relaxed the structures, and r²SCAN+rVV10, optB88-vdW and BEEF-vdW are single points on those. The three vdW-DFs use VASP's recommended PAW datasets at 500 eV, and r²SCAN+rVV10 harder ones at 600 eV. The single points have real-space projectors, a dipole correction and on a metal a finer mesh of k-points than the relaxations. Smearing is Gaussian, of 0.15 eV on a metal and otherwise 0.03, and energies are extrapolated to none. At each density, rigid molecules with extended chains were packed from random starts, the learned potential PET-MAD-S with D3 relaxed and varied the best of those, and DFT relaxed the lowest few. The free molecule is the lowest of up to four conformers, with its chain extended. A second search on the potential began from the lowest arrangements of the heads and their protons that it had found with ethyl tails.", "known_errors": "This kind of calculation missed our marks against measured monolayers, each of which was compared at its measured density, or else at the one with the lowest energy per molecule. For 33 layers the change of work function was off by 0.5 to 0.6 eV (69 to 87%, by the functional), mostly too negative, which is about as poor as guessing one value. Only 8 of those were measured from a clean face, and there rev-vdW-DF2 was off by 0.4 eV (56%). The tilts of 22 were off by 23° (109%), mostly too large. The thicknesses of 13 were off by 18%, and the densities of 18 by 19%, both mostly too small. The energies are unchecked. A second, harder search of 55 random layers found a packing over 0.1 eV lower for 3 of them, by up to 0.3 eV (16%). It moved their changes of work function, which depend strongly on the packing, by about 0.14 eV (12%) on average, and by up to 1.6 eV. Finer k-points moved 16 layers' energies by at most 0.02 eV (0.3% on average). The layer is a perfect crystal with at most three molecules in its cell, on a flat face. So small a cell can space the heads unevenly, which overstates a layer's crowding. A real layer has disordered chains, domains and pinholes, and may rebuild the face, as thiolates do on Cu, Ag and Au by binding adatoms. The search started from the stated form of the head, with acidic protons free to move, so another form may be lower. No barrier to forming the layer, or to its falling apart, was calculated. The energies leave out the entropy that a gas loses on binding, and any solvent, so they don't by themselves say which density forms. ", "face": {"name": "bare tetragonal SrTiO₃(001), SrO-ended", "made": "The slab was cut from the bulk crystal, with 5 planes, of which the lowest 2 are held. Its back is bare and relaxed. It keeps the lattice constants of r²SCAN+rVV10, and was relaxed again in each layer's own cell.", "caveat": "This slab is the plain cut of the crystal's low-temperature form, and leaves out any reconstruction of the real face.", "known_error": "This slab is thin: with four more planes, one layer's change of work function grew by 0.29 eV (12%), and the energy moved by at most 0.05 eV (4%). "}, "molecule": {"formula": "C₁₂H₂₆O", "smiles": "OCCCCCCCCCCCC", "R": "dodecyl"}, "equation": "R–OH → RO* + H*", "notation": "* marks what is on the face, and a negative energy is downhill from the clean face and the gas. The H* is on one of the face's anions. A tilt is from the face's normal, and the thickness runs from the clean face's highest atom to each molecule's highest, both other than H, and is averaged over the cell's molecules. The change of work function is that of the vacuum level over the face, against that under the slab. It leaves out band bending.", "layers": [{"molecules_per_nm²": 4.95, "area_per_molecule_Å²": 20.2, "molecules_in_the_cell": 3, "k_points": "3×2", "energy_of_the_equation_per_molecule_eV": {"rev-vdW-DF2": -2.15, "r²SCAN+rVV10": -2.28, "optB88-vdW": -2.65, "BEEF-vdW": -1.76}, "energy_per_area_in_rev-vdW-DF2_eV_per_nm²": -10.7, "change_of_work_function_eV": {"rev-vdW-DF2": 1.74, "r²SCAN+rVV10": 1.96, "optB88-vdW": 1.77, "BEEF-vdW": 1.88}, "tilt_of_each_tail_degrees": [31, 32, 32], "thickness_Å": 14.7, "gauche_bonds_within_the_cell's_tails": 0, "each_molecule's_bonds_to_the_face_Å": ["O–Sr 2.53, O–Sr 2.57", "O–Sr 2.52, O–Sr 2.61", "O–Sr 2.44, O–Sr 2.55"], "packings_relaxed_with_the_potential": 476, "DFT's_other_packings_above_it_eV_per_molecule": [0.02, 0.07]}, {"molecules_per_nm²": 3.3, "area_per_molecule_Å²": 30.3, "molecules_in_the_cell": 1, "k_points": "3×3", "energy_of_the_equation_per_molecule_eV": {"rev-vdW-DF2": -2.2, "r²SCAN+rVV10": -2.34, "optB88-vdW": -2.67, "BEEF-vdW": -1.87}, "energy_per_area_in_rev-vdW-DF2_eV_per_nm²": -7.3, "change_of_work_function_eV": {"rev-vdW-DF2": 1.22, "r²SCAN+rVV10": 1.39, "optB88-vdW": 1.25, "BEEF-vdW": 1.31}, "tilt_of_each_tail_degrees": [55], "thickness_Å": 10.5, "gauche_bonds_within_the_cell's_tails": 0, "each_molecule's_bonds_to_the_face_Å": ["O–Sr 2.56, O–Sr 2.64"], "packings_relaxed_with_the_potential": 212, "DFT's_other_packings_above_it_eV_per_molecule": [0.03, 0.03]}], "between_the_densities": {"molecules_per_nm²_with_the_lowest_energy_per_molecule": {"rev-vdW-DF2": 3.3, "r²SCAN+rVV10": 3.3, "optB88-vdW": 3.3, "BEEF-vdW": 3.3}, "one_density_is_within_0.05_eV_of_the_lowest_in_every_method": true, "energy_of_each_added_molecule_eV": {"from 3.30 to 4.95 per nm²": {"rev-vdW-DF2": -2.1, "r²SCAN+rVV10": -2.2, "optB88-vdW": -2.6, "BEEF-vdW": -1.5}}, "note": "An added molecule's energy is a small difference between two layers, which magnifies their errors several times."}, "structure_of_one_layer": {"molecules_per_nm²": 4.95, "cell_Å": [[5.502, 0.0, 0.0], [0.0, 11.005, 0.0], [0.0, 0.0, 42.0]], "atoms_Å": ["Sr 2.75 0.00 1.19 held", "Sr 5.50 2.75 1.19 held", "O 5.50 0.00 1.00 held", "O 2.75 2.75 1.00 held", "Ti 2.75 2.75 2.92 held", "Ti 5.50 0.00 2.92 held", "O 1.31 1.44 2.95 held", "O 4.19 4.06 2.96 held", "O 4.06 1.31 2.96 held", "O 1.44 4.19 2.95 held", "Sr 5.46 2.78 4.98", "Sr 2.75 0.00 4.94", "O 2.83 2.73 4.99", "O -0.03 0.06 4.95", "Ti 5.51 0.05 6.89", "Ti 2.65 2.79 6.92", "O 3.93 4.23 7.08", "O 1.57 1.19 6.82", "O 1.21 3.97 6.83", "O 4.31 1.50 7.18", "Sr 2.78 0.06 8.82", "Sr 5.27 2.98 9.11", "O 5.80 -0.30 8.90", "O 2.30 2.60 8.96", "Sr 2.75 5.50 1.19 held", "Sr 5.50 8.26 1.19 held", "O 5.50 5.50 1.00 held", "O 2.75 8.25 1.00 held", "Ti 2.75 8.26 2.92 held", "Ti 5.50 5.50 2.92 held", "O 1.31 6.94 2.95 held", "O 4.19 9.57 2.96 held", "O 4.06 6.82 2.96 held", "O 1.44 9.69 2.95 held", "Sr 5.50 8.21 4.96", "Sr 2.74 5.51 5.01", "O 2.77 8.24 4.93", "O -0.03 5.49 4.93", "Ti 5.47 5.52 7.02", "Ti 2.75 8.30 6.84", "O 4.02 9.78 6.85", "O 1.53 6.79 6.96", "O 1.27 9.47 6.84", "O 4.25 7.00 6.90", "Sr 2.67 5.69 9.03", "Sr 5.53 8.21 8.79", "O 5.58 5.52 8.84", "O 3.02 8.46 8.94", "O -1.08 12.00 10.50", "C -0.84 11.85 11.88", "C -1.82 10.89 12.56", "C -1.78 10.97 14.08", "C -2.83 10.10 14.78", "C -2.90 10.35 16.29", "C -3.97 9.51 16.99", "C -4.08 9.79 18.48", "C -5.16 8.96 19.18", "C -5.27 9.26 20.68", "C -6.34 8.42 21.38", "C -6.46 8.72 22.88", "C -7.53 7.88 23.57", "H -0.92 12.84 12.39", "H 0.20 11.49 12.07", "H -1.63 9.85 12.22", "H -2.85 11.14 12.21", "H -1.94 12.03 14.38", "H -0.77 10.71 14.45", "H -3.82 10.30 14.33", "H -2.62 9.03 14.58", "H -3.10 11.42 16.47", "H -1.91 10.14 16.75", "H -3.76 8.43 16.83", "H -4.95 9.70 16.51", "H -3.10 9.60 18.97", "H -4.29 10.87 18.64", "H -6.14 9.15 18.70", "H -4.95 7.89 19.03", "H -5.48 10.33 20.83", "H -4.29 9.08 21.16", "H -6.13 7.35 21.24", "H -7.32 8.60 20.90", "H -5.48 8.54 23.36", "H -6.67 9.79 23.02", "H -8.52 8.05 23.12", "H -7.61 8.12 24.64", "H -7.31 6.80 23.48", "O 1.56 7.42 10.63", "C 1.40 7.77 11.99", "C 0.26 6.99 12.64", "C 0.11 7.29 14.13", "C -0.96 6.44 14.82", "C -1.08 6.72 16.32", "C -2.15 5.87 17.01", "C -2.26 6.14 18.51", "C -3.34 5.30 19.20", "C -3.45 5.58 20.70", "C -4.52 4.75 21.40", "C -4.64 5.04 22.89", "C -5.71 4.20 23.58", "H 1.20 8.86 12.10", "H 2.33 7.58 12.57", "H 0.43 5.91 12.48", "H -0.69 7.23 12.11", "H -0.11 8.36 14.28", "H 1.08 7.11 14.63", "H -1.94 6.62 14.34", "H -0.74 5.37 14.66", "H -1.29 7.79 16.49", "H -0.10 6.53 16.81", "H -1.93 4.79 16.84", "H -3.13 6.05 16.53", "H -1.28 5.95 18.99", "H -2.47 7.21 18.67", "H -4.32 5.49 18.72", "H -3.13 4.23 19.04", "H -3.66 6.66 20.85", "H -2.47 5.39 21.18", "H -4.31 3.67 21.24", "H -5.50 4.93 20.91", "H -3.66 4.85 23.38", "H -4.85 6.11 23.04", "H -6.70 4.37 23.12", "H -5.79 4.43 24.65", "H -5.49 3.12 23.49", "O 3.54 4.07 10.63", "C 3.31 4.26 12.01", "C 2.14 3.46 12.56", "C 1.98 3.65 14.07", "C 0.90 2.80 14.73", "C 0.79 3.04 16.24", "C -0.29 2.20 16.92", "C -0.40 2.47 18.42", "C -1.48 1.64 19.12", "C -1.59 1.93 20.62", "C -2.66 1.10 21.32", "C -2.78 1.40 22.81", "C -3.86 0.56 23.50", "H 3.12 5.34 12.22", "H 4.22 4.00 12.60", "H 2.29 2.39 12.33", "H 1.20 3.76 12.04", "H 1.78 4.72 14.28", "H 2.95 3.43 14.56", "H -0.08 3.01 14.25", "H 1.10 1.73 14.54", "H 0.59 4.12 16.42", "H 1.77 2.84 16.71", "H -0.08 1.13 16.75", "H -1.27 2.40 16.44", "H 0.58 2.28 18.90", "H -0.61 3.55 18.58", "H -2.46 1.83 18.64", "H -1.27 0.57 18.96", "H -1.79 3.01 20.77", "H -0.61 1.74 21.10", "H -2.45 0.02 21.17", "H -3.64 1.28 20.83", "H -1.80 1.22 23.30", "H -2.99 2.47 22.96", "H -4.84 0.73 23.04", "H -3.94 0.80 24.58", "H -3.64 -0.52 23.42", "H 5.29 0.22 9.66", "H 2.48 8.15 9.79", "H 2.73 3.05 9.77"]}, "run_times": ["rev-vdW-DF2 relaxation of a molecule in VASP, with the learned potential PET-MAD-S choosing the steps, 2 runs (39 atoms): 307 to 348 s each on 32 vCPUs (AMD EPYC).", "single points of a molecule in VASP, in rev-vdW-DF2, optB88-vdW, BEEF-vdW (39 atoms): 486 s on 32 vCPUs (AMD EPYC).", "single points of a molecule in VASP, in r²SCAN+rVV10 (39 atoms): 448 s on 32 vCPUs (AMD EPYC).", "search over packings with the learned potential PET-MAD-S and D3, 6 runs (75 to 165 atoms): 558 to 2,304 s each on 32 vCPUs (AMD EPYC, Intel Xeon).", "rev-vdW-DF2 relaxation in VASP, with the learned potential PET-MAD-S choosing the steps, 6 runs (63 to 165 atoms): 271 to 934 s each on 32 vCPUs (AMD EPYC, Intel Xeon).", "rev-vdW-DF2 relaxation in VASP, with the learned potential PET-MAD-S choosing the steps, 4 runs (24 to 48 atoms): 566 to 979 s each on 16 vCPUs (AMD EPYC, Intel Xeon).", "single points in VASP, in rev-vdW-DF2, optB88-vdW, BEEF-vdW, 2 runs (63 to 165 atoms): 304 to 724 s each on 32 vCPUs (AMD EPYC).", "single points in VASP, in r²SCAN+rVV10, 4 runs (24 to 165 atoms): 403 to 1,722 s each on 32 vCPUs (AMD EPYC, Intel Xeon).", "single points in VASP, in rev-vdW-DF2, with spin, 2 runs (63 to 165 atoms): 247 to 901 s each on 32 vCPUs (Intel Xeon).", "single points in VASP, in rev-vdW-DF2, optB88-vdW, BEEF-vdW, 2 runs (24 to 48 atoms): 655 to 1,416 s each on 16 vCPUs (AMD EPYC).", "search over packings with the learned potential PET-MAD-S and D3, 6 runs (33 to 63 atoms): 133 to 469 s each on 16 vCPUs (AMD EPYC, Intel Xeon)."]}